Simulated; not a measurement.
{"material": "Fm-3m HoAs(100) on P31c Ge₃N₄(10-10)", "family": "metals on semiconductors and insulators", "design": {"substrate": "Ge3N4", "film": "HoAs", "fit": 1}, "method": "One abrupt interface between two stoichiometric slabs in vacuum, at 0 K, with the film strained to the substrate. Indices are on the axes of each space group's standard setting. Each crystal was relaxed beforehand in r²SCAN+rVV10 in VASP. The learned potential PET-MAD ranked its faces and endings, and with D3 chose the arrangement, and but for magnetic metals and some other magnets set the film's thinning and inner displacements and each slab's far face, which DFT holds as they are. r²SCAN+rVV10 in our DFT code (PAW, 480 eV, dipole correction) relaxed up to 6 Å on each side of the interface, and the same atoms of each slab alone, for up to three pairs of endings. The values are those of the pair with the highest work of separation less the cost of its two cuts, which is the potential's less what the bare slabs gain in DFT. Band edges are those of the unstrained bulk crystals in HSE06, plus any spin–orbit shift from r²SCAN in VASP, lined up by the atoms' potentials in each slab's middle, and followed to the interface along any field there.", "check_against_measurements": {"summary": "The barriers were compared with published measurements on 249 pairs, whatever face was measured and with a pair's two barriers related by its measured gap, and were 0.45 eV off for electrons and 0.53 for holes (root mean square), with the largest misses on wide gaps. Their differences between two substrates under one metal beat predicting none, though for electrons only narrowly without the gaps of over 5 eV, but those between two metals on one substrate didn't: they were 0.44 eV off against 0.38, though 70% of those measured at 0.2 eV or more had the right sign. The works were compared with those of 62 pairs, mostly from liquid drops on ceramics or glass and then raised by 28% (the median by which the solid metals' calculated surface energies exceed their liquids' measured surface tensions), and were 0.76 J/m² too high on average, most of all on nitrides, SiC and diamond, and their differences were worse than predicting none (1.04 against 0.54 J/m²). The dipole is unchecked. Where two metals' barriers were calculated to differ by 0.65 eV or more, the measured difference was typically a third of that, so a ranking of metals is the calculation's, and may not hold in real contacts. The 25 electron barriers that were calculated at 0.6 eV or less, with 1.5 eV or more for holes, were 0.5 eV too low on average. About a fifth of the library was added after this comparison: most of its magnets, ordered alloys and semimetals, every crystal of over 24 atoms, and those with Pr, Nd or a noble gas. Eleven electron barriers with those metals, seven of them Cr's, were then 0.77 eV off, or 0.43 without Cr on BN, which was 2.2 eV too low. Three more were stopped unfinished.", "properties": {"electron barrier": {"bar": "missed, with an error in a change of substrate of 0.63 eV, against a bar of 0.40 and 1.31 for predicting no change", "least_change_taken_as_resolved": "0.65 eV"}, "hole barrier": {"bar": "missed, with an error in a change of substrate of 0.80 eV, against a bar of 0.40 and 1.71 for predicting no change", "least_change_taken_as_resolved": "0.8 eV"}}, "failed": {"a barrier's change between two metals on one substrate": "an error of 0.44 eV, against a bar of 0.40 and 0.38 for predicting no change", "work of separation": "an error in a change of 1.04 J/m², against a bar of 0.45 and 0.54 for predicting no change"}}, "known_limit": "Against measurements of liquid metals on crystals with a gap, this method's works of separation did worse than predicting no change. They are those of ideal, clean faces, and can be many times the measured ones, above all on diamond, SiC and nitrides. Where our DFT code holds a lanthanide's 4f shell in the core, it uses pslibrary's PAW files with an added f projector. That projector was set by agreement with VASP, so a repeat in VASP isn't wholly independent.", "warnings": ["The 4f electrons of Ho are held in the core, as for a trivalent atom, by pslibrary's PAW files with an added f projector that was set by agreement with VASP.", "Only those faces of Ge₃N₄ that have small cells were tried, so it may have one of lower energy.", "Nothing tests how far the two crystals would react in time, or whether this interface could be grown. Other faces, endings or oxygen contents can give very different values."], "caution": "Some of these results are doubtful; see the notes after them.", "substrate": {"formula": "Ge3N4", "space_group": "P31c", "lattice_lengths_A": [8.207, 8.207, 5.936], "face": "(10-10)", "cells_in_the_ending": 1, "outer_planes_before_relaxing": "Ge, GeN at 0.7 Å, N₄ at 1.3 Å, Ge at 1.8 Å (the cut goes through a plane of Ge₂, and leaves it partly filled, with Ge)", "on_the_relaxed_bare_face": "each element's outermost atom lies at a depth of 0.0 Å for Ge and 0.1 Å for N", "hse06_gap_eV": 3.82, "r2scan_rvv10_gap_without_spin_orbit_coupling_eV": 2.77, "spin_orbit_coupling_included": true, "bare_ionisation_energy_eV": 6.61, "bare_electron_affinity_eV": 2.78}, "film": {"formula": "HoAs", "space_group": "Fm-3m", "lattice_lengths_A": [5.763, 5.763, 5.763], "face": "(100)", "cells_in_the_ending": 1, "outer_planes_before_relaxing": "HoAs, HoAs at 2.9 Å", "on_the_relaxed_bare_face": "each element's outermost atom lies at a depth of 0.0 Å for As and 0.2 Å for Ho", "note": "The lattice lengths are the unstrained crystal's, and the bare levels the strained film's.", "bare_work_function_eV": 4.0}, "fit": "6 cells of HoAs(100) on 2 of Ge₃N₄(10-10), with [011] along [1-210], in 97.4 Å² and 216 atoms; the film is strained by +0.7% and −2.9% in the plane and +0.5% along its normal", "values": {"electron_barrier_eV": 1.92, "hole_barrier_eV": 1.9, "work_of_separation_J_per_m2": 1.55, "shortest_distance_across_A": 2.21, "interface_dipole_eV": -0.71}, "standard_errors": {}, "definitions": {"electron_barrier_eV": "The substrate's conduction edge less the Fermi level.", "hole_barrier_eV": "The Fermi level less the substrate's valence edge.", "work_of_separation_J_per_m2": "The energy to part the interface into two relaxed slabs, with the film still strained.", "shortest_distance_across_A": "The shortest distance between an atom of the substrate and one of the film.", "interface_dipole_eV": "How far joining raises the film's levels against the substrate's, from where a common vacuum level puts them."}, "search": ["the learned potential PET-MAD, with D3's dispersion, relaxed 32 placings, and has a work of separation of 1.58 J/m² for this one", "Ge₃N₄ ends, before relaxing and in one cell of its face, in Ge, GeN at 0.7 Å, N₄ at 1.3 Å, Ge at 1.8 Å (the cut goes through a plane of Ge₂, and leaves it partly filled, with Ge)", "HoAs ends, before relaxing and in one cell of its face, in HoAs, HoAs at 2.9 Å", "the potential has no spin, and was given Y in place of Ho"], "other_endings": [], "bonding": "shortest distance across 2.21 Å (Ho–N, the film's atom first); contacts within 1.17 times their covalent radii and 0.7 Å of both atoms' shortest: Ho–N 6.2 per nm² at 2.21–2.61 Å, As–Ge 2.1 per nm² at 2.42–2.51 Å, Ho–Ge 4.1 per nm² at 2.80–3.46 Å", "structure": {"cell_A": [[0.0, 8.207, 0.0], [-11.871, 0.0, 0.0], [0.0, 0.0, 44.8]], "symbols": "Ge Ge N N N N N Ge Ge Ge Ge N N N N N N Ge Ge Ge Ge N N N N N Ge Ge Ge Ge N N N N N Ge Ge Ge Ge N N N N N N Ge Ge Ge Ge N N N N N Ge Ge Ge Ge N N N N N Ge Ge Ge Ge N N N N N N Ge Ge Ge Ge N N N N N Ge Ge Ge Ge N N N N N Ge Ge Ge Ge N N N N N N Ge Ge Ge Ge N N N N N Ge Ge Ge Ge N N N N N Ge Ge Ge Ge N N N N N N Ge Ge Ge Ge N N N N N Ge Ge Ge Ge N N N N N Ge Ge Ge Ge N N N N N N Ge Ge Ge Ge N N N N N Ge Ge Ho As Ho As Ho As Ho As Ho As Ho As Ho As Ho As Ho As Ho As Ho As Ho As Ho As Ho As Ho As Ho As Ho As Ho As Ho As Ho As Ho As Ho As Ho As Ho As", "substrate_atoms": 168, "positions_from_the_learned_potential_A": [[-0.08, 0.8, 6.61], [-3.19, 2.47, 7.3], [-4.22, 1.06, 6.75], [-1.42, 1.73, 7.24], [-3.68, 4.08, 6.96], [-5.83, 7.28, 7.19], [-2.79, 6.63, 7.58], [-4.12, 7.74, 7.85], [-1.19, 6.83, 8.41], [-1.25, 1.7, 9.15], [-3.12, 4.95, 8.42], [-1.34, 5.16, 9.14], [-2.87, 2.53, 9.25], [-4.24, 0.0, 9.62], [-1.21, 8.18, 9.66], [-5.73, 2.6, 9.66], [-4.37, 5.28, 9.8], [-0.03, 4.37, 10.14], [-4.21, 1.73, 10.2], [-4.18, 6.82, 10.79], [-1.2, 7.85, 11.43], [-5.68, 6.89, 11.85], [-2.71, 6.92, 11.86], [-0.37, 4.1, 11.96], [-4.32, 1.78, 12.03], [-1.35, 1.23, 12.35], [-0.0, 2.44, 12.64], [-0.0, 5.53, 13.07], [-2.97, 1.42, 13.23], [-2.97, 6.54, 13.65], [-4.32, 5.33, 13.94], [-1.35, 5.88, 14.26], [-3.34, 8.21, 14.33], [-5.68, 2.81, 14.43], [-2.71, 2.78, 14.44], [-4.17, 3.77, 14.9], [-1.21, 2.71, 15.51], [-1.21, 5.83, 16.09], [-2.97, 0.25, 16.11], [-1.35, 1.1, 16.38], [-2.71, 6.72, 16.68], [-4.17, 4.1, 16.7], [-1.2, 4.1, 16.7], [-5.68, 6.72, 16.72], [-4.32, 1.1, 17.02], [-0.0, 0.25, 17.28], [-4.17, 5.83, 17.31], [-4.17, 2.71, 17.89], [-1.21, 3.77, 18.5], [-5.68, 2.78, 18.95], [-2.71, 2.81, 18.97], [-0.37, 0.0, 19.07], [-4.32, 5.88, 19.14], [-1.35, 5.33, 19.46], [-0.0, 6.54, 19.75], [-0.0, 1.42, 20.17], [-2.97, 5.53, 20.33], [-2.97, 2.44, 20.76], [-4.32, 1.23, 21.05], [-1.35, 1.78, 21.37], [-3.34, 4.1, 21.44], [-5.68, 6.92, 21.54], [-2.71, 6.89, 21.55], [-4.18, 7.86, 22.01], [-1.22, 6.82, 22.6], [-1.24, 1.73, 23.21], [-2.97, 4.35, 23.25], [-1.38, 5.26, 23.59], [-2.74, 2.61, 23.8], [-4.22, 8.18, 23.79], [-1.23, 8.2, 23.78], [-5.67, 2.7, 23.71], [-4.31, 5.18, 24.22], [-0.04, 4.84, 24.81], [-4.25, 1.72, 24.32], [-4.26, 6.81, 25.07], [-1.22, 7.7, 25.55], [-5.81, 6.78, 26.04], [-2.88, 7.16, 26.22], [-0.36, 4.06, 26.43], [-4.45, 1.66, 26.15], [-1.34, 1.06, 26.52], [-0.18, 2.33, 26.06], [-3.15, 0.65, 27.11], [-6.01, 0.8, 6.61], [-9.12, 2.47, 7.3], [-10.16, 1.06, 6.75], [-7.36, 1.73, 7.24], [-9.62, 4.08, 6.96], [-11.76, 7.28, 7.19], [-8.73, 6.63, 7.58], [-10.06, 7.74, 7.85], [-7.12, 6.83, 8.41], [-7.19, 1.7, 9.15], [-9.06, 4.95, 8.42], [-7.27, 5.16, 9.14], [-8.8, 2.53, 9.25], [-10.17, 0.0, 9.62], [-7.15, 8.18, 9.66], [-11.66, 2.6, 9.66], [-10.31, 5.28, 9.8], [-5.96, 4.37, 10.14], [-10.14, 1.73, 10.2], [-10.12, 6.82, 10.79], [-7.14, 7.85, 11.43], [-11.61, 6.89, 11.85], [-8.64, 6.92, 11.86], [-6.31, 4.1, 11.96], [-10.26, 1.78, 12.03], [-7.29, 1.23, 12.35], [-5.94, 2.44, 12.64], [-5.94, 5.53, 13.07], [-8.9, 1.42, 13.23], [-8.9, 6.54, 13.65], [-10.26, 5.33, 13.94], [-7.29, 5.88, 14.26], [-9.28, 8.21, 14.33], [-11.61, 2.81, 14.43], [-8.64, 2.78, 14.44], [-10.11, 3.77, 14.9], [-7.14, 2.71, 15.51], [-7.14, 5.83, 16.09], [-8.9, 0.25, 16.11], [-7.29, 1.1, 16.38], [-8.64, 6.72, 16.68], [-10.1, 4.1, 16.7], [-7.14, 4.1, 16.7], [-11.61, 6.72, 16.72], [-10.26, 1.1, 17.02], [-5.94, 0.25, 17.28], [-10.11, 5.83, 17.31], [-10.11, 2.71, 17.89], [-7.14, 3.77, 18.5], [-11.61, 2.78, 18.95], [-8.64, 2.81, 18.97], [-6.31, 0.0, 19.07], [-10.26, 5.88, 19.14], [-7.29, 5.33, 19.46], [-5.94, 6.54, 19.75], [-5.94, 1.42, 20.17], [-8.9, 5.53, 20.33], [-8.9, 2.44, 20.76], [-10.26, 1.23, 21.05], [-7.29, 1.78, 21.37], [-9.28, 4.1, 21.44], [-11.61, 6.92, 21.54], [-8.64, 6.89, 21.55], [-10.11, 7.86, 21.97], [-7.14, 6.85, 22.62], [-7.14, 1.79, 23.17], [-8.9, 4.38, 23.22], [-7.3, 5.25, 23.52], [-8.66, 2.63, 23.77], [-10.1, 8.19, 23.74], [-7.15, 0.08, 23.79], [-11.73, 2.58, 24.14], [-10.18, 5.21, 24.23], [-5.96, 4.38, 24.46], [-10.09, 1.69, 24.32], [-10.05, 6.86, 25.0], [-7.04, 7.97, 25.58], [-11.68, 6.57, 25.89], [-8.68, 7.22, 26.18], [-6.5, 4.04, 26.16], [-10.35, 1.54, 26.15], [-7.31, 1.16, 26.86], [-5.93, 2.5, 26.9], [-9.15, 0.62, 27.16], [-1.55, 7.6, 38.04], [-3.53, 5.55, 38.19], [-3.53, 5.55, 35.24], [-1.55, 7.6, 35.2], [-1.52, 7.56, 32.31], [-3.55, 5.52, 32.28], [-3.47, 5.58, 29.35], [-1.45, 7.49, 29.48], [-9.47, 7.6, 38.04], [-11.44, 5.55, 38.19], [-11.44, 5.55, 35.24], [-9.47, 7.6, 35.2], [-9.46, 7.58, 32.27], [-11.42, 5.57, 32.32], [-11.6, 5.33, 28.17], [-9.49, 7.49, 29.19], [-5.51, 7.6, 38.04], [-7.49, 5.55, 38.19], [-7.49, 5.55, 35.24], [-5.51, 7.6, 35.2], [-5.53, 7.56, 32.29], [-7.49, 5.56, 32.33], [-7.09, 5.66, 27.57], [-5.5, 7.53, 29.45], [-1.55, 3.5, 38.04], [-3.53, 1.44, 38.19], [-3.53, 1.44, 35.24], [-1.55, 3.5, 35.2], [-1.51, 3.54, 32.28], [-3.54, 1.45, 32.45], [-3.51, 1.4, 29.72], [-1.6, 3.46, 29.43], [-9.47, 3.5, 38.04], [-11.44, 1.44, 38.19], [-11.44, 1.44, 35.24], [-9.47, 3.5, 35.2], [-9.46, 3.56, 32.11], [-11.42, 1.45, 32.3], [-11.49, 1.46, 29.44], [-9.46, 3.47, 29.15], [-5.51, 3.5, 38.04], [-7.49, 1.44, 38.19], [-7.49, 1.44, 35.24], [-5.51, 3.5, 35.2], [-5.56, 3.52, 32.29], [-7.5, 1.45, 32.32], [-7.45, 1.39, 29.45], [-5.53, 3.46, 29.17]], "relaxed_positions_A": [[-0.08, 0.8, 6.61], [-3.19, 2.47, 7.3], [-4.22, 1.06, 6.75], [-1.42, 1.73, 7.24], [-3.68, 4.08, 6.96], [-5.83, 7.28, 7.19], [-2.79, 6.63, 7.58], [-4.12, 7.74, 7.85], [-1.19, 6.83, 8.41], [-1.25, 1.7, 9.15], [-3.12, 4.95, 8.42], [-1.34, 5.16, 9.14], [-2.87, 2.53, 9.25], [-4.24, 0.0, 9.62], [-1.21, 8.18, 9.66], [-5.73, 2.6, 9.66], [-4.37, 5.28, 9.8], [-0.03, 4.37, 10.14], [-4.21, 1.73, 10.2], [-4.18, 6.82, 10.79], [-1.2, 7.85, 11.43], [-5.68, 6.89, 11.85], [-2.71, 6.92, 11.86], [-0.37, 4.1, 11.96], [-4.32, 1.78, 12.03], [-1.35, 1.23, 12.35], [-0.0, 2.44, 12.64], [-0.0, 5.53, 13.07], [-2.97, 1.42, 13.23], [-2.97, 6.54, 13.65], [-4.32, 5.33, 13.94], [-1.35, 5.88, 14.26], [-3.34, 8.21, 14.33], [-5.68, 2.81, 14.43], [-2.71, 2.78, 14.44], [-4.17, 3.77, 14.9], [-1.21, 2.71, 15.51], [-1.21, 5.83, 16.09], [-2.97, 0.25, 16.11], [-1.35, 1.1, 16.38], [-2.71, 6.72, 16.68], [-4.17, 4.1, 16.7], [-1.2, 4.1, 16.7], [-5.68, 6.72, 16.72], [-4.32, 1.1, 17.02], [-0.0, 0.25, 17.28], [-4.17, 5.83, 17.31], [-4.17, 2.71, 17.89], [-1.21, 3.77, 18.5], [-5.68, 2.78, 18.95], [-2.71, 2.81, 18.97], [-0.37, 0.0, 19.07], [-4.32, 5.88, 19.14], [-1.35, 5.33, 19.46], [-0.0, 6.54, 19.75], [-0.0, 1.42, 20.17], [-2.97, 5.53, 20.33], [-2.97, 2.44, 20.76], [-4.32, 1.23, 21.05], [-1.35, 1.78, 21.37], [-3.34, 4.1, 21.44], [-5.68, 6.92, 21.54], [-2.71, 6.89, 21.55], [-4.18, 7.87, 22.02], [-1.21, 6.81, 22.6], [-1.23, 1.72, 23.21], [-2.98, 4.34, 23.25], [-1.38, 5.26, 23.59], [-2.74, 2.6, 23.82], [-4.19, 8.17, 23.82], [-1.2, 8.19, 23.78], [-5.67, 2.65, 23.8], [-4.31, 5.17, 24.21], [-0.04, 4.8, 24.79], [-4.22, 1.7, 24.41], [-4.27, 6.78, 25.07], [-1.19, 7.67, 25.54], [-5.81, 6.76, 26.04], [-2.85, 7.08, 26.22], [-0.34, 4.05, 26.43], [-4.4, 1.61, 26.27], [-1.35, 1.01, 26.54], [-0.2, 2.31, 26.08], [-3.1, 0.5, 27.17], [-6.01, 0.8, 6.61], [-9.12, 2.47, 7.3], [-10.16, 1.06, 6.75], [-7.36, 1.73, 7.24], [-9.62, 4.08, 6.96], [-11.76, 7.28, 7.19], [-8.73, 6.63, 7.58], [-10.06, 7.74, 7.85], [-7.12, 6.83, 8.41], [-7.19, 1.7, 9.15], [-9.06, 4.95, 8.42], [-7.27, 5.16, 9.14], [-8.8, 2.53, 9.25], [-10.17, 0.0, 9.62], [-7.15, 8.18, 9.66], [-11.66, 2.6, 9.66], [-10.31, 5.28, 9.8], [-5.96, 4.37, 10.14], [-10.14, 1.73, 10.2], [-10.12, 6.82, 10.79], [-7.14, 7.85, 11.43], [-11.61, 6.89, 11.85], [-8.64, 6.92, 11.86], [-6.31, 4.1, 11.96], [-10.26, 1.78, 12.03], [-7.29, 1.23, 12.35], [-5.94, 2.44, 12.64], [-5.94, 5.53, 13.07], [-8.9, 1.42, 13.23], [-8.9, 6.54, 13.65], [-10.26, 5.33, 13.94], [-7.29, 5.88, 14.26], [-9.28, 8.21, 14.33], [-11.61, 2.81, 14.43], [-8.64, 2.78, 14.44], [-10.11, 3.77, 14.9], [-7.14, 2.71, 15.51], [-7.14, 5.83, 16.09], [-8.9, 0.25, 16.11], [-7.29, 1.1, 16.38], [-8.64, 6.72, 16.68], [-10.1, 4.1, 16.7], [-7.14, 4.1, 16.7], [-11.61, 6.72, 16.72], [-10.26, 1.1, 17.02], [-5.94, 0.25, 17.28], [-10.11, 5.83, 17.31], [-10.11, 2.71, 17.89], [-7.14, 3.77, 18.5], [-11.61, 2.78, 18.95], [-8.64, 2.81, 18.97], [-6.31, 0.0, 19.07], [-10.26, 5.88, 19.14], [-7.29, 5.33, 19.46], [-5.94, 6.54, 19.75], [-5.94, 1.42, 20.17], [-8.9, 5.53, 20.33], [-8.9, 2.44, 20.76], [-10.26, 1.23, 21.05], [-7.29, 1.78, 21.37], [-9.28, 4.1, 21.44], [-11.61, 6.92, 21.54], [-8.64, 6.89, 21.55], [-10.11, 7.85, 21.97], [-7.14, 6.83, 22.63], [-7.13, 1.77, 23.18], [-8.9, 4.37, 23.22], [-7.29, 5.23, 23.52], [-8.65, 2.62, 23.77], [-10.08, 8.18, 23.74], [-7.13, 0.06, 23.79], [-11.74, 2.58, 24.15], [-10.18, 5.21, 24.2], [-5.96, 4.36, 24.48], [-10.09, 1.69, 24.33], [-10.04, 6.85, 25.01], [-7.04, 7.97, 25.59], [-11.66, 6.55, 25.89], [-8.67, 7.21, 26.19], [-6.45, 4.04, 26.2], [-10.37, 1.5, 26.14], [-7.32, 1.17, 26.85], [-5.92, 2.48, 26.94], [-9.16, 0.62, 27.17], [-1.62, 7.69, 37.92], [-3.6, 5.64, 38.07], [-3.6, 5.64, 35.12], [-1.62, 7.69, 35.09], [-1.59, 7.67, 32.25], [-3.6, 5.61, 32.18], [-3.52, 5.63, 29.32], [-1.57, 7.66, 29.31], [-9.53, 7.69, 37.92], [-11.51, 5.64, 38.07], [-11.51, 5.64, 35.12], [-9.53, 7.69, 35.09], [-9.52, 7.66, 32.21], [-11.5, 5.67, 32.16], [-11.62, 5.37, 28.12], [-9.57, 7.56, 29.18], [-5.58, 7.69, 37.92], [-7.55, 5.64, 38.07], [-7.55, 5.64, 35.12], [-5.58, 7.69, 35.09], [-5.6, 7.64, 32.21], [-7.55, 5.64, 32.22], [-7.1, 5.66, 27.56], [-5.48, 7.66, 29.26], [-1.62, 3.59, 37.92], [-3.6, 1.54, 38.07], [-3.6, 1.54, 35.12], [-1.62, 3.59, 35.09], [-1.57, 3.63, 32.21], [-3.59, 1.53, 32.36], [-3.61, 1.57, 29.7], [-1.66, 3.52, 29.32], [-9.53, 3.59, 37.92], [-11.51, 1.54, 38.07], [-11.51, 1.54, 35.12], [-9.53, 3.59, 35.09], [-9.52, 3.66, 32.05], [-11.49, 1.54, 32.22], [-11.5, 1.55, 29.41], [-9.5, 3.54, 29.05], [-5.58, 3.59, 37.92], [-7.55, 1.54, 38.07], [-7.55, 1.54, 35.12], [-5.58, 3.59, 35.09], [-5.62, 3.61, 32.25], [-7.55, 1.53, 32.24], [-7.53, 1.46, 29.43], [-5.6, 3.55, 29.19]], "largest_force_eV_per_A": 0.075}, "notes_on_the_results": {"warnings": ["Alone, the slab of Ge₃N₄ has states deep in its gap, as a face that isn't fully reconstructed does. Its bare levels, the dipole and the work may therefore be far from a real surface's, and so may the line-up where the crystals hardly bond.", "HoAs has few states at its Fermi level, which its faces, strain or doping can therefore move, and it's calculated without spin–orbit coupling.", "The joined cell has rearranged, moving an atom of Ho in HoAs by 1.8 Å, and another search could end elsewhere."]}, "run_times": ["structure search with the learned potential PET-MAD and D3 (216 atoms): 762 s on 16 vCPUs (AMD EPYC).", "r²SCAN+rVV10 potentials and edges of a bulk crystal in our DFT code (28 atoms): 26 s on 16 vCPUs (AMD EPYC).", "HSE06 band edges of a bulk crystal in our DFT code (28 atoms): 16 s on 60 vCPUs (AMD EPYC).", "r²SCAN+rVV10 relaxation of a slab in our DFT code, 3 runs (48 to 216 atoms): 50 to 519 s each on 16 vCPUs (Intel Xeon).", "r²SCAN+rVV10 single point of a slab in our DFT code, 2 runs (168 to 216 atoms): 282 to 734 s each on 60 vCPUs (Intel Xeon).", "r²SCAN+rVV10 single point of a slab in our DFT code (48 atoms): 169 s on 16 vCPUs (Intel Xeon)."]}